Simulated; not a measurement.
{"material": "amorphous Si₆₆Y₃₄ oxynitride with 40% N", "family": "silicate, aluminate and oxynitride glasses", "design": {"Al": 0, "Mg": 0, "Sr": 0, "La": 0, "Y": 34, "Sc": 0, "Ta": 0, "Ti": 0, "nitrogen": 40}, "nominal_atomic_percent": {"Si": 26.14, "Y": 13.46, "O": 36.24, "N": 24.16}, "method": "One small cell of this glass, which a learned potential quenched from the melt. r²SCAN in the DFT code relaxed the atoms without spin, in a cell whose volume the potential had set, and HSE06 was run on the result. A gap lies between a cell's highest filled and lowest empty levels at Γ, so tail and defect states count. The formation energy is from the elements' crystals and O₂ and N₂ molecules, with no correction. The quench is many orders of magnitude faster than any real melt's, and the glass has no hydrogen or pores, so a deposited film may be denser or lighter. This composition may crystallise, unmix or lose nitrogen when it is really melted.", "check_against_measurements": "None of these values has been checked against measurements.", "atoms_in_the_cell": {"N": 19, "O": 28, "Si": 20, "Y": 11}, "shows_crystalline_order": false, "formation_energy_ev_per_atom": -2.473, "r2scan_gap_ev": 3.734, "hse06_gap_ev": 4.656, "relaxation": {"converged": true, "steps": 7, "energy_change_ev": -0.127, "largest_force_left_ev_per_angstrom": 0.027}, "structure_from_the_learned_potential": {"cubic_cell_side_angstrom": 10.012, "positions_angstrom": {"N": [[6.678, 9.361, 3.537], [6.364, 2.629, 8.391], [1.075, 8.944, 6.539], [8.515, 7.745, 6.614], [2.679, 2.228, 7.151], [5.422, 7.522, 7.9], [8.792, 3.291, 3.421], [0.016, 8.145, 4.118], [7.653, 3.045, 5.907], [4.971, 5.024, 9.353], [3.154, 5.407, 1.476], [6.996, 5.284, 7.313], [5.186, 1.675, 6.093], [4.444, 0.38, 8.52], [4.847, 7.468, 2.779], [3.851, 2.825, 9.924], [2.64, 5.937, 3.886], [1.534, 3.546, 2.598], [6.291, 6.854, 5.156]], "O": [[6.533, 3.391, 0.862], [3.566, 3.213, 4.798], [8.949, 3.511, 8.328], [1.837, 0.962, 9.255], [3.922, 8.171, 5.735], [9.157, 0.304, 5.643], [9.271, 0.402, 8.96], [6.95, 0.536, 0.998], [8.645, 5.358, 5.144], [7.4, 6.497, 9.632], [2.769, 8.125, 8.481], [0.288, 6.101, 2.233], [9.286, 3.907, 0.954], [9.254, 8.369, 1.413], [1.21, 6.226, 7.207], [6.939, 0.153, 7.4], [1.957, 4.714, 9.212], [2.924, 0.807, 4.55], [5.891, 1.889, 3.249], [0.27, 7.752, 9.022], [5.319, 4.841, 3.168], [7.736, 6.905, 2.921], [9.968, 1.492, 1.58], [2.471, 8.753, 2.007], [4.597, 8.295, 0.248], [4.534, 0.18, 2.03], [0.375, 3.342, 5.778], [4.264, 5.535, 6.301]], "Si": [[7.729, 6.383, 6.062], [4.071, 8.624, 1.732], [7.549, 3.62, 7.493], [3.537, 1.79, 5.732], [5.477, 3.393, 9.659], [6.161, 0.494, 2.389], [9.598, 8.703, 5.673], [6.132, 6.097, 8.666], [9.997, 3.001, 2.24], [5.703, 1.15, 7.619], [9.372, 7.475, 2.733], [8.985, 3.711, 5.035], [3.356, 4.616, 9.97], [1.34, 7.771, 7.733], [4.918, 7.053, 6.252], [4.079, 5.904, 2.867], [6.389, 7.724, 3.618], [3.189, 1.641, 8.716], [4.295, 8.64, 8.695], [1.733, 5.243, 2.57]], "Y": [[5.575, 4.046, 5.248], [0.489, 1.26, 7.228], [7.131, 0.884, 5.114], [8.03, 8.609, 8.715], [2.174, 4.695, 5.975], [3.552, 2.256, 2.748], [7.517, 4.723, 2.216], [2.301, 8.566, 4.425], [0.781, 9.618, 0.614], [9.972, 5.394, 9.255], [8.274, 1.978, 0.08]]}}, "structure_relaxed_by_dft": {"cubic_cell_side_angstrom": 10.012, "positions_angstrom": {"N": [[6.71, 9.372, 3.495], [6.355, 2.621, 8.368], [1.087, 8.944, 6.55], [8.55, 7.69, 6.638], [2.678, 2.191, 7.154], [5.415, 7.526, 7.896], [8.798, 3.257, 3.419], [0.021, 8.098, 4.148], [7.676, 3.006, 5.928], [4.969, 5.027, 9.337], [3.171, 5.408, 1.494], [6.95, 5.269, 7.279], [5.181, 1.657, 6.077], [4.439, 0.383, 8.505], [4.851, 7.475, 2.779], [3.857, 2.835, 9.924], [2.631, 5.975, 3.89], [1.544, 3.566, 2.614], [6.294, 6.905, 5.155]], "O": [[6.558, 3.421, 0.827], [3.562, 3.216, 4.809], [8.915, 3.56, 8.364], [1.838, 0.981, 9.289], [3.921, 8.2, 5.757], [9.156, 0.261, 5.664], [9.275, 0.401, 8.958], [6.935, 0.568, 0.972], [8.576, 5.334, 5.098], [7.429, 6.502, 9.575], [2.762, 8.146, 8.509], [0.298, 6.099, 2.258], [9.289, 3.921, 0.982], [9.261, 8.371, 1.444], [1.239, 6.236, 7.206], [6.929, 0.127, 7.368], [1.944, 4.715, 9.262], [2.907, 0.824, 4.537], [5.876, 1.897, 3.22], [0.278, 7.752, 9.019], [5.315, 4.855, 3.219], [7.74, 6.887, 2.922], [10.0, 1.5, 1.582], [2.466, 8.724, 1.987], [4.595, 8.286, 0.244], [4.527, 0.168, 2.028], [0.374, 3.387, 5.768], [4.267, 5.553, 6.296]], "Si": [[7.713, 6.372, 6.05], [4.065, 8.622, 1.726], [7.54, 3.614, 7.491], [3.536, 1.792, 5.733], [5.485, 3.398, 9.639], [6.152, 0.505, 2.37], [9.612, 8.672, 5.687], [6.131, 6.102, 8.652], [0.006, 3.005, 2.242], [5.704, 1.136, 7.605], [9.376, 7.468, 2.753], [8.969, 3.693, 5.034], [3.364, 4.624, 9.984], [1.355, 7.774, 7.739], [4.914, 7.074, 6.244], [4.081, 5.919, 2.89], [6.399, 7.741, 3.6], [3.184, 1.635, 8.728], [4.29, 8.648, 8.694], [1.744, 5.258, 2.575]], "Y": [[5.568, 4.036, 5.297], [0.502, 1.231, 7.209], [7.14, 0.86, 5.118], [8.026, 8.613, 8.675], [2.169, 4.73, 5.934], [3.514, 2.231, 2.792], [7.519, 4.716, 2.235], [2.307, 8.537, 4.421], [0.764, 9.59, 0.59], [9.959, 5.417, 9.246], [8.287, 1.996, 0.098]]}}, "run_times": ["a learned potential's quench at 7 K/ps in LAMMPS, 4 melts to a run, 4 runs (399 to 404 atoms): 3,323 to 5,262 s each on 4 vCPUs (AMD EPYC, Intel Xeon).", "a learned potential's quench of 6 small cells in LAMMPS (78 atoms): 254 s on 4 vCPUs (AMD EPYC).", "r²SCAN relaxation, 6 runs (78 to 81 atoms): 19 to 42 s each on 16 vCPUs (AMD EPYC, Intel Xeon).", "r²SCAN single point, 6 runs (78 to 81 atoms): 5 to 15 s each on 16 vCPUs (AMD EPYC, Intel Xeon).", "HSE06 single point, 6 runs (78 to 81 atoms): 13 to 28 s each on 16 vCPUs (AMD EPYC, Intel Xeon)."]}